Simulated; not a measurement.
{"series": "added HF, on a rearranged form of fluorinated hexagonal La₂O₃(0001), with F", "what_changes": "the coverage", "about": "These values are gathered from the members' own records, and the series may have further members that aren't given here. A pair of members is compared in the methods that have both. The methods disagree on it if two put it in opposite orders, each by more than any stated margin, and it's otherwise too close to tell if one is within that margin. Signs are counted likewise. A percentage is null where the mean size is within the margin. Agreement between methods doesn't show that they're right.", "quantities": [{"quantity": "the mean energy of HF(g) → HF(surface, split or whole), in eV", "methods_and_checks": ["r²SCAN+rVV10, on the lowest structures that a search on learned potentials and DFT's relaxations found. A mean or a change counts from the starting surface. RPBE, rev-vdW-DF2 and HSE06 are single points on the r²SCAN+rVV10 structures and lattice, and of those only rev-vdW-DF2 has dispersion. The cell keeps the untreated lattice, so a modified layer can be strained. Energies have no zero-point, thermal or spin–orbit terms, and none is a barrier. These values haven't been checked against measurements. The starting surface is a rearranged form, which a search with nothing added found below the surface as it was first made."], "members": [{"member": "0.8 per nm², or 1/9 for each (1×1) cell of the unreconstructed face", "note": "Back bonds broken in the cell: 2. Added atoms that lie beneath a neighbour, other than H on N, O or a halogen: 1. Still whole: 0 of the 1 HF. New bonds among the surface's own atoms: 1 La–O.", "r²SCAN+rVV10": -1.34, "RPBE": -0.45, "rev-vdW-DF2": -1.05, "HSE06": -0.94}, {"member": "1.7 per nm², or 2/9 for each (1×1) cell of the unreconstructed face", "note": "Back bonds broken in the cell: 4. Added atoms that lie beneath a neighbour, other than H on N, O or a halogen: 2. Still whole: 0 of the 2 HF.", "r²SCAN+rVV10": -1.39, "RPBE": -0.62, "rev-vdW-DF2": -1.12, "HSE06": -1.07}, {"member": "3.3 per nm², or 4/9 for each (1×1) cell of the unreconstructed face", "note": "Back bonds broken in the cell: 15 (3 of them to the starting surface's bridging OH, NHₓ or F). Added atoms that lie beneath a neighbour, other than H on N, O or a halogen: 2. Still whole: 0 of the 4 HF. New bonds among the surface's own atoms: 5 La–O and 6 La–F.", "r²SCAN+rVV10": -1.63, "RPBE": -0.88, "rev-vdW-DF2": -1.36, "HSE06": -1.31}, {"member": "5.0 per nm², or 2/3 for each (1×1) cell of the unreconstructed face", "note": "Back bonds broken in the cell: 12 (3 of them to the starting surface's bridging OH, NHₓ or F). Added atoms that lie beneath a neighbour, other than H on N, O or a halogen: 3. Still whole: 0 of the 6 HF. New bonds among the surface's own atoms: 3 La–O and 6 La–F.", "r²SCAN+rVV10": -1.78, "RPBE": -1.06, "rev-vdW-DF2": -1.52, "HSE06": -1.48}, {"member": "6.7 per nm², or 8/9 for each (1×1) cell of the unreconstructed face", "note": "Back bonds broken in the cell: 18 (5 of them to the starting surface's bridging OH, NHₓ or F). Added atoms that lie beneath a neighbour, other than H on N, O or a halogen: 3. Atoms other than H, N, O, S and halogens that lie over 1.2 Å from the starting places that they best match: 1 La (up to 1.3 Å). Still whole: 0 of the 8 HF. New bonds among the surface's own atoms: 4 La–O and 5 La–F. Formed, and still on the surface: 1 H₂O (1 bonded to an atom of the surface).", "r²SCAN+rVV10": -1.75, "RPBE": -1.13, "rev-vdW-DF2": -1.52, "HSE06": -1.48}], "agreement": {"margin": 0.03, "all methods": {"on_each_member's_sign": {"agree": 5, "disagree": 0}, "on_each_pair's_order": {"agree": 9, "disagree": 0, "too_close_to_tell": 1}}, "RPBE against r²SCAN+rVV10": {"on_each_member's_sign": {"agree": 5, "disagree": 0}, "on_each_pair's_order": {"agree": 9, "disagree": 0, "too_close_to_tell": 1}, "mean_difference": 0.75, "mean_absolute_difference_as_percent_of_the_mean_size": 47.5, "mean_absolute_difference_in_changes_between_members_as_percent_of_their_mean_size": 47.6}, "rev-vdW-DF2 against r²SCAN+rVV10": {"on_each_member's_sign": {"agree": 5, "disagree": 0}, "on_each_pair's_order": {"agree": 9, "disagree": 0, "too_close_to_tell": 1}, "mean_difference": 0.264, "mean_absolute_difference_as_percent_of_the_mean_size": 16.7, "mean_absolute_difference_in_changes_between_members_as_percent_of_their_mean_size": 10.5}, "HSE06 against r²SCAN+rVV10": {"on_each_member's_sign": {"agree": 5, "disagree": 0}, "on_each_pair's_order": {"agree": 9, "disagree": 0, "too_close_to_tell": 1}, "mean_difference": 0.322, "mean_absolute_difference_as_percent_of_the_mean_size": 20.4, "mean_absolute_difference_in_changes_between_members_as_percent_of_their_mean_size": 22.6}}}, {"quantity": "the rise of the vacuum level over the slab's inside, in eV", "methods_and_checks": ["r²SCAN+rVV10, on the lowest structures that a search on learned potentials and DFT's relaxations found. A mean or a change counts from the starting surface. RPBE, rev-vdW-DF2 and HSE06 are single points on the r²SCAN+rVV10 structures and lattice, and of those only rev-vdW-DF2 has dispersion. The cell keeps the untreated lattice, so a modified layer can be strained. Energies have no zero-point, thermal or spin–orbit terms, and none is a barrier. These values haven't been checked against measurements. The starting surface is a rearranged form, which a search with nothing added found below the surface as it was first made. A rebuilt layer's shift of levels depends on the structure that its search ended in, which all the methods share. In 76 such layers a second search moved it by a mean 22% (0.24 eV) in r²SCAN+rVV10, and by up to 2 eV, with a change of sign. It moved 78 plain overlayers' shifts by a mean 4%, and seven of those by 0.05 to 0.5 eV."], "members": [{"member": "0.8 per nm², or 1/9 for each (1×1) cell of the unreconstructed face", "r²SCAN+rVV10": -0.25, "RPBE": -0.24, "rev-vdW-DF2": -0.25, "HSE06": -0.26}, {"member": "1.7 per nm², or 2/9 for each (1×1) cell of the unreconstructed face", "r²SCAN+rVV10": 0.07, "RPBE": 0.06, "rev-vdW-DF2": 0.06, "HSE06": 0.08}, {"member": "3.3 per nm², or 4/9 for each (1×1) cell of the unreconstructed face", "r²SCAN+rVV10": -0.17, "RPBE": -0.18, "rev-vdW-DF2": -0.19, "HSE06": -0.15}, {"member": "5.0 per nm², or 2/3 for each (1×1) cell of the unreconstructed face", "r²SCAN+rVV10": -0.52, "RPBE": -0.53, "rev-vdW-DF2": -0.54, "HSE06": -0.51}, {"member": "6.7 per nm², or 8/9 for each (1×1) cell of the unreconstructed face", "r²SCAN+rVV10": -0.07, "RPBE": -0.09, "rev-vdW-DF2": -0.1, "HSE06": -0.03}], "agreement": {"margin": 0.03, "all methods": {"on_each_member's_sign": {"agree": 4, "disagree": 0, "too_close_to_tell": 1}, "on_each_pair's_order": {"agree": 10, "disagree": 0}}, "RPBE against r²SCAN+rVV10": {"on_each_member's_sign": {"agree": 5, "disagree": 0}, "on_each_pair's_order": {"agree": 10, "disagree": 0}, "mean_difference": -0.008, "mean_absolute_difference_as_percent_of_the_mean_size": 5.6, "mean_absolute_difference_in_changes_between_members_as_percent_of_their_mean_size": 4.4}, "rev-vdW-DF2 against r²SCAN+rVV10": {"on_each_member's_sign": {"agree": 5, "disagree": 0}, "on_each_pair's_order": {"agree": 10, "disagree": 0}, "mean_difference": -0.016, "mean_absolute_difference_as_percent_of_the_mean_size": 7.4, "mean_absolute_difference_in_changes_between_members_as_percent_of_their_mean_size": 5.1}, "HSE06 against r²SCAN+rVV10": {"on_each_member's_sign": {"agree": 4, "disagree": 0, "too_close_to_tell": 1}, "on_each_pair's_order": {"agree": 10, "disagree": 0}, "mean_difference": 0.014, "mean_absolute_difference_as_percent_of_the_mean_size": 8.3, "mean_absolute_difference_in_changes_between_members_as_percent_of_their_mean_size": 8.1}}}, {"quantity": "the energy to take off LaF₃(g), in eV", "methods_and_checks": ["r²SCAN+rVV10. Each value is one local removal from the lowest structure that a search found, with ligands from within 5 Å. What stays behind was only relaxed, so a value is an upper bound, and can jump by several eV between members with the atom that was within reach and how well its hole heals. All the methods share those structures, so their agreement doesn't make such a jump a trend in etching. None has been checked against a measurement. RPBE, rev-vdW-DF2 and HSE06 are single points on the r²SCAN+rVV10 structures and lattice, and of those only rev-vdW-DF2 has dispersion. The cell keeps the untreated lattice, so a modified layer can be strained. Energies have no zero-point, thermal or spin–orbit terms, and none is a barrier."], "members": [{"member": "0.8 per nm², or 1/9 for each (1×1) cell of the unreconstructed face", "note": "Bonds cut: 3 La–O and 9 La–F. It had 3 of its 3 ligands already.", "r²SCAN+rVV10": 6.8, "RPBE": 3.66, "rev-vdW-DF2": 5.92, "HSE06": 5.36}, {"member": "1.7 per nm², or 2/9 for each (1×1) cell of the unreconstructed face", "note": "Bonds cut: 8 La–F and 3 La–O. It had 3 of its 3 ligands already. With the rest in its lowest known form it would be 5.78 eV in r²SCAN+rVV10.", "r²SCAN+rVV10": 6.33, "RPBE": 3.0, "rev-vdW-DF2": 5.4, "HSE06": 4.81}, {"member": "3.3 per nm², or 4/9 for each (1×1) cell of the unreconstructed face", "note": "Bonds cut: 10 La–F and 1 La–O. It had 3 of its 3 ligands already.", "r²SCAN+rVV10": 5.62, "RPBE": 2.22, "rev-vdW-DF2": 4.66, "HSE06": 4.09}, {"member": "5.0 per nm², or 2/3 for each (1×1) cell of the unreconstructed face", "note": "Bonds cut: 8 La–F and 3 La–O. It had 3 of its 3 ligands already.", "r²SCAN+rVV10": 5.43, "RPBE": 2.38, "rev-vdW-DF2": 4.55, "HSE06": 4.08}, {"member": "6.7 per nm², or 8/9 for each (1×1) cell of the unreconstructed face", "note": "Bonds cut: 7 La–F and 3 La–O. It had 3 of its 3 ligands already.", "r²SCAN+rVV10": 5.59, "RPBE": 2.86, "rev-vdW-DF2": 4.8, "HSE06": 4.33}], "agreement": {"margin": 0.03, "all methods": {"on_each_member's_sign": {"agree": 5, "disagree": 0}, "on_each_pair's_order": {"agree": 8, "disagree": 1, "too_close_to_tell": 1}}, "RPBE against r²SCAN+rVV10": {"on_each_member's_sign": {"agree": 5, "disagree": 0}, "on_each_pair's_order": {"agree": 8, "disagree": 1, "too_close_to_tell": 1}, "mean_difference": -3.13, "mean_absolute_difference_as_percent_of_the_mean_size": 52.6, "mean_absolute_difference_in_changes_between_members_as_percent_of_their_mean_size": 46.6}, "rev-vdW-DF2 against r²SCAN+rVV10": {"on_each_member's_sign": {"agree": 5, "disagree": 0}, "on_each_pair's_order": {"agree": 9, "disagree": 0, "too_close_to_tell": 1}, "mean_difference": -0.888, "mean_absolute_difference_as_percent_of_the_mean_size": 14.9, "mean_absolute_difference_in_changes_between_members_as_percent_of_their_mean_size": 11.2}, "HSE06 against r²SCAN+rVV10": {"on_each_member's_sign": {"agree": 5, "disagree": 0}, "on_each_pair's_order": {"agree": 8, "disagree": 0, "too_close_to_tell": 2}, "mean_difference": -1.42, "mean_absolute_difference_as_percent_of_the_mean_size": 23.8, "mean_absolute_difference_in_changes_between_members_as_percent_of_their_mean_size": 20.4}}}, {"quantity": "the energy to take off H₂O(g), in eV", "methods_and_checks": ["r²SCAN+rVV10. Each value is one local removal from the lowest structure that a search found, with ligands from within 5 Å. What stays behind was only relaxed, so a value is an upper bound, and can jump by several eV between members with the atom that was within reach and how well its hole heals. All the methods share those structures, so their agreement doesn't make such a jump a trend in etching. None has been checked against a measurement. RPBE, rev-vdW-DF2 and HSE06 are single points on the r²SCAN+rVV10 structures and lattice, and of those only rev-vdW-DF2 has dispersion. The cell keeps the untreated lattice, so a modified layer can be strained. Energies have no zero-point, thermal or spin–orbit terms, and none is a barrier."], "members": [{"member": "1.7 per nm², or 2/9 for each (1×1) cell of the unreconstructed face", "note": "Bonds cut: 2 La–O and 1 O–H. It had 1 of its 2 ligands, and took 1 from other atoms. With the rest in its lowest known form it would be 0.83 eV in r²SCAN+rVV10.", "r²SCAN+rVV10": 1.47, "RPBE": 0.78, "rev-vdW-DF2": 1.25, "HSE06": 1.28}, {"member": "3.3 per nm², or 4/9 for each (1×1) cell of the unreconstructed face", "note": "Bonds cut: 2 La–O and 1 O–H. It had 1 of its 2 ligands, and took 1 from other atoms. With the rest in its lowest known form it would be 1.02 eV in r²SCAN+rVV10.", "r²SCAN+rVV10": 1.48, "RPBE": 0.62, "rev-vdW-DF2": 1.25, "HSE06": 1.12}, {"member": "5.0 per nm², or 2/3 for each (1×1) cell of the unreconstructed face", "note": "Bonds cut: 3 La–O and 1 O–H. It had 1 of its 2 ligands, and took 1 from other atoms.", "r²SCAN+rVV10": 1.51, "RPBE": 0.85, "rev-vdW-DF2": 1.34, "HSE06": 1.24}, {"member": "6.7 per nm², or 8/9 for each (1×1) cell of the unreconstructed face", "note": "Bonds cut: 1 La–O. It had 2 of its 2 ligands already.", "r²SCAN+rVV10": 0.96, "RPBE": 0.52, "rev-vdW-DF2": 0.86, "HSE06": 0.77}], "agreement": {"margin": 0.03, "all methods": {"on_each_member's_sign": {"agree": 4, "disagree": 0}, "on_each_pair's_order": {"agree": 3, "disagree": 1, "too_close_to_tell": 2}}, "RPBE against r²SCAN+rVV10": {"on_each_member's_sign": {"agree": 4, "disagree": 0}, "on_each_pair's_order": {"agree": 4, "disagree": 0, "too_close_to_tell": 2}, "mean_difference": -0.662, "mean_absolute_difference_as_percent_of_the_mean_size": 48.9, "mean_absolute_difference_in_changes_between_members_as_percent_of_their_mean_size": 77.7}, "rev-vdW-DF2 against r²SCAN+rVV10": {"on_each_member's_sign": {"agree": 4, "disagree": 0}, "on_each_pair's_order": {"agree": 4, "disagree": 0, "too_close_to_tell": 2}, "mean_difference": -0.18, "mean_absolute_difference_as_percent_of_the_mean_size": 13.3, "mean_absolute_difference_in_changes_between_members_as_percent_of_their_mean_size": 26.5}, "HSE06 against r²SCAN+rVV10": {"on_each_member's_sign": {"agree": 4, "disagree": 0}, "on_each_pair's_order": {"agree": 3, "disagree": 1, "too_close_to_tell": 2}, "mean_difference": -0.252, "mean_absolute_difference_as_percent_of_the_mean_size": 18.6, "mean_absolute_difference_in_changes_between_members_as_percent_of_their_mean_size": 35.5}}}]}